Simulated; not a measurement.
{"formula": "NbAtCl3", "space_group": "Immm", "property": "band gap", "method": {"name": "HSE06, without phonons or spin–orbit coupling, but for the values that name the coupling", "program": "dft", "known_error": "We have no test on such crystals, and in our tests on other compounds of early transition metals HSE06 was usually wider than the measured gap, mostly an edge of absorption, by 0.4 to 1.0 eV."}, "notes": ["HSE06's band edges were sought on its k-mesh, at points where the ground state's bands lie at or near their edges, and where its own levels pointed to a narrower gap. So a place that symmetry doesn't fix is usually taken from those bands, and is only rough.", "The change that spin–orbit coupling makes to the gap is from HSE06 made self-consistent with it.", "Coordinates of k are in the reciprocal axes of the conventional cell.", "The remaining notes are on the crystal's structure and ground state.", "Nearly all the compounds of At from which the hull is built are copies of like elements' compounds, so a missing competing phase is likelier than usual.", "Spin–orbit coupling, left out unless a result names it, is strong in At. In our r²SCAN tests it raised four astatides' formation energies by 0.2 eV per At atom, lowered KAtF₄'s by as much, and narrowed the astatides' gaps by up to 0.9 eV."], "values": {"band_gap_eV": 1.95, "gap_type": "indirect, but nearly direct", "valence_top_at": "near k = (0, 0.53, 0.02)", "conduction_bottom_at": "Γ", "least_direct_gap_eV": 1.98, "least_direct_gap_at": "near k = (0, 0.28, 0)", "band_gap_with_spin_orbit_eV": 1.89, "gap_type_with_spin_orbit": "indirect", "least_direct_gap_with_spin_orbit_eV": 1.92}, "structure": {"cell": {"a": 7.106, "b": 8.103, "c": 10.105}, "sites": [["Nb", "4e", 0.2242, 0, 0], ["At", "4i", 0, 0, 0.2324], ["Cl", "4j", 0.5, 0, 0.1623], ["Cl", "8n", 0.2418, 0.2864, 0]], "relaxed_in": "r²SCAN+rVV10", "starting_structure": "a guess, made by putting other elements into another crystal's structure, with its cell estimated from like compounds, by learned potentials and a fit to DFT's volumes"}, "ground_state": {"method": "r²SCAN+rVV10", "program": "dft", "energy_above_hull_meV_per_atom": 26, "band_gap_eV": 1.19, "band_gap_with_spin_orbit_eV": 1.17, "magnetic_order": "none"}, "notes_on_the_results": {"notes": ["The remaining notes are on the crystal's structure and ground state.", "The crystal's relaxation began in space group C2/m with 10 atoms in the primitive cell, and ended within 0.03 Å of the higher symmetry of space group Immm."]}, "run_times": {"this_property": ["HSE06 single point with band energies, 2 runs (10 atoms): 8 s (16 k-points, bands at 2 k-points) and 53 s (60 k-points, bands at 6 k-points) on 16 vCPUs.", "HSE06+SOC single point with band energies (10 atoms, 16 k-points, bands at 2 k-points): 5.8 min on 16 vCPUs (Intel Xeon).", "Together these used 1.8 vCPU-hours."]}}